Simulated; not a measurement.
{"formula": "GdSnO", "space_group": "P4/nmm", "property": "magnetic ground state among collinear orders", "method": {"name": "r²SCAN", "program": "dft", "known_error": "On compounds whose moments are Gd's in our tests, it told rightly whether a magnet has a net moment or is an antiferromagnet in 74 of 88, and gave a net moment to 14 of the 68 antiferromagnets. Its competing phases and elements may have used one too. Put on one zero, their energies agreed within 0.13 meV per atom in nine of ten, but about one magnetic run in fifty ended in another state."}, "notes": ["The moments are spins alone, and a site's is that within a sphere whose radius is about 0.4 of its atom's shortest bond.", "The values with spin–orbit coupling rest on a further run, with no atom moved and the spins started along c. All the others leave it out.", "Without a U, r²SCAN can turn an insulating oxide or halide with moments into a metal.", "r²SCAN can choose the wrong magnetic order in a metal."], "caution": "Some of these results are doubtful; see the notes after them.", "values": {"magnetic_order": "antiferromagnetic", "kind_of_order_is_decided_in_this_method": true, "net_moment_μB_per_formula_unit": 0.0, "site_moments_μB": {"Gd": [6.85, -6.85]}, "with_spin_orbit": {"sizes_of_spin_moments_μB": {"Gd": 6.82}}, "without_it_on_the_same_k_points": {"sizes_of_spin_moments_μB": {"Gd": 6.85}}, "list_of_orders": [{"order": "the ground state's order (spins opposed in all of the Gd–Gd pairs at 3.57 Å, none at 3.98 Å and all at 6.37 Å)", "energy_meV_per_magnetic_atom": -8.4}, {"order": "spins opposed in half of the Gd–Gd pairs at 3.57 Å, all at 3.98 Å and half at 6.37 Å", "energy_meV_per_magnetic_atom": -7.6}, {"order": "spins opposed in all of the Gd–Gd pairs at 3.57 Å, none at 3.98 Å and none at 6.37 Å", "energy_meV_per_magnetic_atom": -6.4}, {"order": "spins opposed in half of the Gd–Gd pairs at 3.57 Å, half at 3.98 Å and half at 6.37 Å", "energy_meV_per_magnetic_atom": -3.9}, {"order": "parallel spins", "energy_meV_per_magnetic_atom": 0}]}, "structure": {"origin_choice": 2, "cell": {"a": 3.979, "c": 7.918}, "sites": [["Gd", "2c", 0.25, 0.25, 0.1391], ["Sn", "2c", 0.25, 0.25, 0.5768], ["O", "2a", 0.75, 0.25, 0]], "relaxed_in": "r²SCAN", "starting_structure": "a guess, made by putting other elements into another crystal's structure, and relaxing or resizing it with learned potentials"}, "ground_state": {"method": "r²SCAN", "program": "dft", "energy_above_hull_meV_per_atom": 0}, "notes_on_the_results": {"notes": ["By their coarse meshes of k-points, the list's energies can be several meV off.", "Spins are opposed in all of the Gd–Gd pairs at 3.57 Å and in none at 3.98 Å. The spins form alternating (001) layers, 2.2 to 5.7 Å apart.", "This is the lowest state found from six collinear starts. The list's distances and energies, per Gd, are from rougher runs with fewer k-points, on the structure relaxed from parallel spins. With the full k-points, and relaxed only where that promised a gain, this state lies 8.3 meV per Gd below parallel spins. Relaxing this order promised next to no gain, so its structure is the one to which the parallel start relaxed. The list leaves out further states, from −1.6 up."]}}